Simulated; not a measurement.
{"material": "Fd-3m ZnFe₂O₄(100) on F-43m NbFeSb(100)", "family": "junctions of semiconductors and insulators", "design": {"substrate": "NbFeSb", "film": "ZnFe2O4", "fit": 1}, "method": "Our DFT code. r²SCAN+rVV10 with PAW at 480 eV and a dipole correction, on two stoichiometric slabs that meet at one interface, in vacuum. A metal's slab is about 12 Å thick, and another's about 18 to 22 Å, or less in the densest crystals. The learned potential PET-MAD, with D3, thins the strained film, relaxes each slab's far face, and searches the placings of a few stored endings. It moves a magnetic metal, and some other magnets, only as a whole, and those thin as a usual metal does. For up to three pairs of endings, DFT then relaxes up to 6 Å on each side of the interface, with the rest of the film rigid, and the same atoms of each slab alone. The values are those of the pair with the highest work of separation less the cost of its two cuts, which is the potential's less what the bare slabs gain in DFT. Band edges are the unstrained bulk crystals' in HSE06, plus spin–orbit shifts from r²SCAN in VASP where an element is as heavy as Cu (in a magnet, only with Se, Br, Te or I). They are lined up by the atoms' potentials in each slab's middle, and followed to the interface along any field there. Where a metal's carriers enter r²SCAN's own bands, they are read just behind the relaxed atoms. The crystals were relaxed once beforehand in VASP's r²SCAN+rVV10, and PET-MAD ranked their faces.", "check_against_measurements": {"summary": "The valence offsets were compared with published measurements on 103 pairs, whatever face was measured, and the conduction offsets on 40, many of them derived from measured gaps. They were 0.91 and 0.93 eV off (root mean square). Half of the valence offsets were within 0.38 eV, but 19 missed by over 1 eV, and the worst by 3.9 eV. Sorted afterwards, those with a face that is said to be made neutral by a partly filled plane, or with a warning of a field, did no better than predicting no change, and those with a gap of over 6 eV were about 1.2 eV off. The work and the dipole are unchecked. About a fifth of the library was added after this comparison: most of its magnets, ordered alloys and semimetals, every crystal of over 24 atoms, and those with Pr, Nd or a noble gas.", "properties": {"valence offset": {"bar": "missed, with a mean error in a change of 0.92 eV, against a bar of 0.35 and 1.76 for predicting no change", "least_change_taken_as_resolved": "0.95 eV"}, "conduction offset": {"bar": "missed, with a mean error in a change of 0.70 eV, against a bar of 0.35 and 1.42 for predicting no change", "least_change_taken_as_resolved": "0.95 eV"}}}, "known_limit": "Our DFT code often warns that a k-mesh, which is shifted off Γ, lacks the crystal's symmetry. For 107 bulk crystals with that warning, the HSE06 gaps were within 0.1 eV of VASP's. Its effect on the slabs is untested.", "no_result": "The electrons did not reach self-consistency.", "run_times": ["structure search with the learned potential PET-MAD and D3 (125 atoms): 450 s on 16 vCPUs (AMD EPYC).", "r²SCAN+rVV10 potentials and edges of a bulk crystal in our DFT code, 2 runs (3 to 14 atoms): 3 to 14 s each on 16 vCPUs (AMD EPYC).", "HSE06 band edges of a bulk crystal in our DFT code, 2 runs (3 to 14 atoms): 11 to 39 s each on 16 vCPUs (AMD EPYC, Intel Xeon).", "r²SCAN+rVV10 relaxation of a slab in our DFT code, with no result: 35,783 s on 16 vCPUs (Intel Xeon).", "r²SCAN+rVV10 relaxation of a slab in our DFT code, 6 runs (48 to 125 atoms): 93 to 4,497 s each on 16 vCPUs (AMD EPYC).", "r²SCAN+rVV10 single point of a slab in our DFT code, 4 runs (48 to 125 atoms): 32 to 3,019 s each on 16 vCPUs (AMD EPYC, Intel Xeon)."]}